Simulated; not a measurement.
{"reaction": "Cu(P(CH3)3)(acac) + Al(CH3)3 → Cu(P(CH3)3)(CH3) + Al(acac)(CH3)2", "what": "Exchange of ligands in the gas: acac on Cu changes places with CH3 on the Al of Al(CH3)3.", "abbreviations": {"acac": "acetylacetonate, C5H7O2"}, "about": "One reaction of two uncharged molecules in the gas. The first is a precursor for atomic layer or chemical vapour deposition, a fragment of one or the product of its earlier exchanges, and the other a co-reactant, etchant, by-product or radical that it may meet. Such reactions run where doses overlap, and are only analogues of those on a surface. The reaction was listed by rule, so the same pair may react faster in another way, and its molecules may never have been made. Each is taken as a monomer, though some, such as BH3 and many of Al's, dimerise. Formulas show which atoms are joined, and no multiple bonds.", "method": {"program": "PySCF 2.15.1, in Gaussian basis sets with density fitting. Elements beyond Kr have scalar-relativistic core potentials, and lighter ones no relativity.", "search": "The learned potential OrbMol-v2 searched each molecule's shapes, conformers and spins. It sought the path from random guesses with the bonds half made, and by drawing the free molecules together, and followed each saddle down on both sides. Isomers of one complex are taken to interconvert freely.", "structures": "The lowest few forms of each molecule and the lowest path's saddles were relaxed in ωB97X-D3(BJ), in def2-TZVP with def2-SVP on C and H. So were that path's intermediates, and the reactants' complex and the deepest one where the potential binds them by over 34 kJ/mol, in one whole spin. That functional also gave the harmonic vibrations (by finite differences), the dipoles, the Mayer bond orders and the Hirshfeld charges, whose free atoms are spherical, spin-restricted Hartree–Fock ones.", "energies": "Single points on those structures in def2-TZVPD, with no counterpoise correction. ωB97M-V is the main method, and each molecule has the spin that is lowest in it. Open shells are unrestricted, and so is a singlet saddle, pair's complex or molecule with a partly filled d shell, where ωB97X-D3(BJ) finds that lower. Those states were tested for stability only in that functional, from which the others start. The d⁰ molecules of Cr, Ru and Os were tested too, unless a doubt says otherwise, but are taken as open shells only where all four functionals prefer that by 8 kJ/mol or more, since exact exchange favours it. Other singlet molecules are restricted and untested. r²SCAN has no exact exchange, and usually puts barriers too low. Spin–orbit coupling is left out, but for the levels of free O, OH and halogen atoms, which are from separate first-order PBE0 runs in our DFT code.", "thermal_terms": "Ideal gases at 1 bar, of rigid rotors with unscaled harmonic vibrations, each in one conformer. The entropy of modes under about 100 cm⁻¹ is damped by Grimme's formula. All the methods share these terms.", "rates": "Transition-state theory from the free reactants over each saddle, with Eckart's tunnelling. That is in series with their meeting, as hard spheres 5 Å across, and with the products' parting, by detailed balance with such a meeting (or for a single product, with its falling apart at kT/h). They're forward rates, in the limit of high pressure, with any complex in a steady state. An error of 10 kJ/mol changes one eightfold at 300 °C. The shared entropies' error can be tenfold too, and isn't in the spread."}, "known_errors": ["Against measurements on small molecules, ωB97M-V missed three of our five marks. Its reaction enthalpies are off by 7 kJ/mol on average (8%) in 27 cases with no transition metal, which passed, and by 20 (24%) in 14 with one, which missed. Its 16 rates of abstraction are off threefold on average, which passed. Its 12 other rates are off twentyfold, and their changes between like cases by 106%, which missed. The worst are its only two of transition metals: Ti(NMe2)4 with NH3 is ten million times too slow, for no known reason, and Fe(CO)4 with H2, which changes spin, 20,000 times too fast. Its 20 activation energies are off by 7 kJ/mol (42%), which missed. In that order CCSD(T), which lacks that Ti case, is off by 6%, 16%, elevenfold, eightfold and 21%. Four more cases have no calculated rate. Nearly all the rates are of silanes and germanes, and none is of Mo, W, Ru, Rh or Ir, nor of an exchange between centres, a silylation, an addition to an oxo or a transfer of O.", "In 47 random cases with a rate, most of them small, a separate search from other random starts gave one over ten times higher in 1 (2%), by 300,000 times, and over ten times lower in 2.", "DFT refines only the potential's lowest saddle for a stage, unless that fails. "], "molecules": {"Cu(P(CH3)3)(acac)": {"spin": "singlet", "reacting_bonds": ["Cu–O 1.99 Å, order 0.41; summed over that group's 2 donor atoms, 0.83"], "charges_e": ["Cu +0.29"], "dipole_D": 3.92, "symmetry_number": 1}, "Al(CH3)3": {"spin": "singlet", "reacting_bonds": ["Al–C 1.96 Å, order 1.05"], "dipole_D": 0.01, "symmetry_number": 6}, "Cu(P(CH3)3)(CH3)": {"spin": "singlet", "reacting_bonds": ["Cu–C 1.94 Å, order 1.05"], "charges_e": ["Cu +0.18"], "dipole_D": 6.85, "symmetry_number": 3}, "Al(acac)(CH3)2": {"spin": "singlet", "reacting_bonds": ["Al–O 1.85 Å, order 0.67; summed over that group's 2 donor atoms, 1.34"], "charges_e": ["Al +0.50"], "dipole_D": 4.59, "symmetry_number": 2}}, "reaction_enthalpy_at_298_K_kJ_mol": {"ωB97M-V": -114.2, "PW6B95-D3(BJ)": -115.8, "PBE0-D3(BJ)": -112.1, "r²SCAN-D4": -111.5, "range": "4.3 kJ/mol, 4% of their mean size", "signs": "agree"}, "of_which_zero_point_kJ_mol": 3.9, "reaction_entropy_at_298_K_J_mol_K": -19.3, "ωB97M-V_reaction_free_energy_at_1_bar_kJ_mol": {"100 °C": -107.5, "200 °C": -106.3, "300 °C": -105.2, "400 °C": -104.2}, "paths": [{"whole_spin": "singlet", "tries": 328, "path": "The lowest found. A lower one may exist.", "another_search": "Those tries were in two searches, of which the other found no path.", "stages": [{"saddle_between": "the reactants' complex and the products' complex, by descents on the potential, whose saddle is like this one", "imaginary_mode_cm-1": "73i", "enthalpy_over_the_free_reactants_at_298_K_kJ_mol": {"ωB97M-V": -38.4, "PW6B95-D3(BJ)": -43.1, "PBE0-D3(BJ)": -35.8, "r²SCAN-D4": -31.7, "range": "11.4 kJ/mol, 31% of their mean size", "signs": "agree"}, "of_which_zero_point_kJ_mol": 8.5, "entropy_at_298_K_J_mol_K": -211.7, "parting": ["Cu–O 2.86 Å, order 0.00", "Al–C 2.37 Å, order 0.39"], "forming": ["Cu–C 1.95 Å, order 0.90", "Al–O 1.82 Å, order 0.75; summed over that group's 2 donor atoms, 0.96"], "charge_on_the_first_reactants_atoms_e": 0.25, "structure_Å": "Cu 0.00 0.00 0.00; C 3.83 -0.14 2.23; H 4.85 0.27 2.31; H 3.69 -0.84 3.07; H 3.11 0.68 2.30; C 3.67 -0.86 0.90; O 2.82 -0.44 0.09; C 4.51 -1.99 0.66; H 5.21 -2.29 1.44; C 4.42 -2.78 -0.47; C 5.25 -4.03 -0.61; H 5.88 -3.94 -1.50; H 4.58 -4.89 -0.76; H 5.88 -4.21 0.27; O 3.63 -2.56 -1.48; C -0.05 2.19 2.58; H 1.05 2.21 2.52; H -0.44 2.98 1.91; H -0.36 2.40 3.61; P -0.65 0.57 2.01; C -2.44 0.66 2.33; H -2.90 -0.32 2.11; H -2.65 0.94 3.37; H -2.89 1.40 1.65; C -0.06 -0.56 3.31; H 1.04 -0.61 3.27; H -0.37 -0.22 4.31; H -0.46 -1.57 3.13; Al 3.00 -1.06 -2.28; C 0.76 -0.55 -1.71; H 1.17 -1.52 -1.37; H 1.48 0.28 -1.80; H 0.20 -0.69 -2.65; C 2.51 -1.75 -4.06; H 2.06 -0.97 -4.70; H 1.80 -2.59 -4.02; H 3.41 -2.12 -4.60; C 4.24 0.47 -2.28; H 5.09 0.29 -1.60; H 4.66 0.66 -3.29; H 3.77 1.41 -1.94"}], "lowest_complexes_found": [{"what": "the products' complex", "enthalpy_over_the_free_reactants_at_298_K_kJ_mol": {"ωB97M-V": -148.6, "PW6B95-D3(BJ)": -152.8, "PBE0-D3(BJ)": -144.8, "r²SCAN-D4": -144.9, "range": "8.0 kJ/mol, 5% of their mean size", "signs": "agree"}, "entropy_at_298_K_J_mol_K": -194.7, "parting": ["Cu–O 2.96 Å, order 0.00", "Al–C 4.30 Å, order 0.00"], "forming": ["Cu–C 1.94 Å, order 1.01", "Al–O 1.84 Å, order 0.70; summed over that group's 2 donor atoms, 1.37"], "charge_on_the_first_reactants_atoms_e": 0.38}, {"what": "an intermediate with both the old and the new bonds, off the path that was found", "enthalpy_over_the_free_reactants_at_298_K_kJ_mol": {"ωB97M-V": -121.2, "PW6B95-D3(BJ)": -121.7, "PBE0-D3(BJ)": -119.2, "r²SCAN-D4": -118.9, "range": "2.8 kJ/mol, 2% of their mean size", "signs": "agree"}, "entropy_at_298_K_J_mol_K": -200.1, "parting": ["Cu–O 2.05 Å, order 0.34; summed over that group's 2 donor atoms, 0.47", "Al–C 2.05 Å, order 0.78"], "forming": ["Cu–C 2.22 Å, order 0.37", "Al–O 1.87 Å, order 0.57"], "charge_on_the_first_reactants_atoms_e": 0.3}]}], "rates": {"°C": [100, 200, 300, 400], "log10_rate_constant_cm3_per_molecule_and_s": {"ωB97M-V": [-12.1, -13.0, -13.6, -14.0], "PW6B95-D3(BJ)": [-11.4, -12.5, -13.2, -13.6], "PBE0-D3(BJ)": [-12.5, -13.3, -13.8, -14.2], "r²SCAN-D4": [-13.0, -13.8, -14.2, -14.5], "range": [1.6, 1.3, 1.0, 0.9]}, "ωB97M-V_log10_chance_per_collision": [-2.6, -3.5, -4.2, -4.6], "ωB97M-V_limited_at_300_°C_by": "a saddle", "ωB97M-V_tunnelling_factor_at_the_highest_saddle": [1.0, 1.0, 1.0, 1.0]}, "doubts": ["Some of these results are doubtful; see the notes after them."], "notes_on_the_results": {"doubts": ["Only one of the two searches found the lowest saddle, and it found no other near it. So this pair's saddles are easily missed, and a far lower one may exist.", "Its highest saddle lies below the free reactants in electronic energy, where transition-state theory overstates the rate. No barrier was sought on the way into the complex before it."]}, "run_times": ["search over shapes, conformers and spins, with the learned potential OrbMol-v2 (28 atoms): 76 s on 16 vCPUs (AMD EPYC).", "ωB97X-D3(BJ) relaxations and vibrations, and single points in four functionals, in PySCF (28 atoms): 3,054 s on 16 vCPUs (AMD EPYC).", "search over shapes, conformers and spins, with the learned potential OrbMol-v2, 3 runs (13 to 23 atoms): 26 to 71 s each on 4 vCPUs (AMD EPYC).", "ωB97X-D3(BJ) relaxations and vibrations, and single points in four functionals, in PySCF (13 atoms): 320 s on 4 vCPUs (AMD EPYC).", "ωB97X-D3(BJ) relaxations and vibrations, and single points in four functionals, in PySCF, 2 runs (18 to 23 atoms): 688 to 1,598 s each on 8 vCPUs (AMD EPYC, Intel Xeon).", "search for a reaction's path, with the learned potential OrbMol-v2, 2 runs (41 atoms): 3,213 to 6,603 s each on 16 vCPUs (AMD EPYC).", "ωB97X-D3(BJ) relaxation of a complex, its vibrations, and single points in four functionals, in PySCF, 4 runs (41 atoms): 8,012 to 12,321 s each on 32 vCPUs (AMD EPYC, Intel Xeon).", "ωB97X-D3(BJ) saddle search and vibrations, and single points in four functionals, in PySCF (41 atoms): 11,389 s on 32 vCPUs (AMD EPYC)."]}